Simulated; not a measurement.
{"material": "P6₃/mmc Ta₂AlC(0001) on I222 Ag₂BaSnS₄(010)", "family": "metals on semiconductors and insulators", "design": {"substrate": "Ag2BaSnS4", "film": "Ta2AlC", "fit": 1}, "method": "One abrupt interface between two stoichiometric slabs in vacuum, at 0 K, with the film strained to the substrate. Indices are on the axes of each space group's standard setting. Each crystal was relaxed beforehand in r²SCAN+rVV10 in VASP. The learned potential PET-MAD ranked its faces and endings, and with D3 chose the arrangement, and but for magnetic metals and some other magnets set the film's thinning and inner displacements and each slab's far face, which DFT holds as they are. r²SCAN+rVV10 in our DFT code (PAW, 480 eV, dipole correction) relaxed up to 6 Å on each side of the interface, and the same atoms of each slab alone, for up to three pairs of endings. The values are those of the pair with the highest work of separation less the cost of its two cuts, which is the potential's less what the bare slabs gain in DFT. Band edges are those of the unstrained bulk crystals in HSE06, plus any spin–orbit shift from r²SCAN in VASP, lined up by the atoms' potentials in each slab's middle, and followed to the interface along any field there.", "check_against_measurements": {"summary": "The barriers were compared with published measurements on 249 pairs, whatever face was measured and with a pair's two barriers related by its measured gap, and were 0.45 eV off for electrons and 0.53 for holes (root mean square), with the largest misses on wide gaps. Their differences between two substrates under one metal beat predicting none, though for electrons only narrowly without the gaps of over 5 eV, but those between two metals on one substrate didn't: they were 0.44 eV off against 0.38, though 70% of those measured at 0.2 eV or more had the right sign. The works were compared with those of 62 pairs, mostly from liquid drops on ceramics or glass and then raised by 28% (the median by which the solid metals' calculated surface energies exceed their liquids' measured surface tensions), and were 0.76 J/m² too high on average, most of all on nitrides, SiC and diamond, and their differences were worse than predicting none (1.04 against 0.54 J/m²). The dipole is unchecked. Where two metals' barriers were calculated to differ by 0.65 eV or more, the measured difference was typically a third of that, so a ranking of metals is the calculation's, and may not hold in real contacts. The 25 electron barriers that were calculated at 0.6 eV or less, with 1.5 eV or more for holes, were 0.5 eV too low on average. About a fifth of the library was added after this comparison: most of its magnets, ordered alloys and semimetals, every crystal of over 24 atoms, and those with Pr, Nd or a noble gas. Eleven electron barriers with those metals, seven of them Cr's, were then 0.77 eV off, or 0.43 without Cr on BN, which was 2.2 eV too low. Three more were stopped unfinished.", "properties": {"electron barrier": {"bar": "missed, with an error in a change of substrate of 0.63 eV, against a bar of 0.40 and 1.31 for predicting no change", "least_change_taken_as_resolved": "0.65 eV"}, "hole barrier": {"bar": "missed, with an error in a change of substrate of 0.80 eV, against a bar of 0.40 and 1.71 for predicting no change", "least_change_taken_as_resolved": "0.8 eV"}}, "failed": {"a barrier's change between two metals on one substrate": "an error of 0.44 eV, against a bar of 0.40 and 0.38 for predicting no change", "work of separation": "an error in a change of 1.04 J/m², against a bar of 0.45 and 0.54 for predicting no change"}}, "known_limit": "Against measurements of liquid metals on crystals with a gap, this method's works of separation did worse than predicting no change. They are those of ideal, clean faces, and can be many times the measured ones, above all on diamond, SiC and nitrides.", "warnings": ["Nothing tests how far the two crystals would react in time, or whether this interface could be grown. Other faces, endings or oxygen contents can give very different values."], "caution": "Some of these results are doubtful; see the notes after them.", "substrate": {"formula": "Ag2BaSnS4", "space_group": "I222", "lattice_lengths_A": [6.845, 7.15, 8.089], "face": "(010)", "cells_in_the_ending": 1, "outer_planes_before_relaxing": "S₂, Ag₂BaSn at 1.4 Å, S₂ at 2.8 Å", "on_the_relaxed_bare_face": "each element's outermost atom lies at a depth of 0.0 Å for S, 1.3 Å for Sn, 1.4 Å for Ag and 1.5 Å for Ba", "hse06_gap_eV": 1.32, "r2scan_rvv10_gap_without_spin_orbit_coupling_eV": 0.72, "spin_orbit_coupling_included": true, "bare_ionisation_energy_eV": 5.39, "bare_electron_affinity_eV": 4.07}, "film": {"formula": "Ta2AlC", "space_group": "P6_3/mmc", "lattice_lengths_A": [3.068, 3.068, 13.912], "face": "(0001)", "cells_in_the_ending": 1, "outer_planes_before_relaxing": "Ta, C at 1.3 Å, Ta at 2.5 Å", "on_the_relaxed_bare_face": "each element's outermost atom lies at a depth of 0.0 Å for Ta, 1.2 Å for C and 4.8 Å for Al", "note": "The lattice lengths are the unstrained crystal's, and the bare levels the strained film's.", "bare_work_function_eV": 5.19}, "fit": "14 cells of Ta₂AlC(0001) on 2 of Ag₂BaSnS₄(010), with [5-4-10] along [001], in 110.7 Å² and 224 atoms; the film is strained by −0.3% and −2.6% in the plane and +1.5% along its normal", "values": {"electron_barrier_eV": 0.98, "hole_barrier_eV": 0.34, "work_of_separation_J_per_m2": 2.84, "shortest_distance_across_A": 2.47, "interface_dipole_eV": 0.14}, "standard_errors": {"electron_barrier_eV": 0.2, "hole_barrier_eV": 0.2, "interface_dipole_eV": 0.2}, "definitions": {"electron_barrier_eV": "The substrate's conduction edge less the Fermi level.", "hole_barrier_eV": "The Fermi level less the substrate's valence edge.", "work_of_separation_J_per_m2": "The energy to part the interface into two relaxed slabs, with the film still strained.", "shortest_distance_across_A": "The shortest distance between an atom of the substrate and one of the film.", "interface_dipole_eV": "How far joining raises the film's levels against the substrate's, from where a common vacuum level puts them.", "standard_errors": "Rough allowances for tied endings, a field in a slab, charge in r²SCAN's bands or a semimetal's gap on the k-mesh. They aren't statistical, and leave out the method's own error."}, "search": ["the learned potential PET-MAD, with D3's dispersion, relaxed 32 placings of 2 pairs of endings, and has a work of separation of 2.86 J/m² for this one", "Ag₂BaSnS₄ ends, before relaxing and in one cell of its face, in S₂, Ag₂BaSn at 1.4 Å, S₂ at 2.8 Å", "Ta₂AlC ends, before relaxing and in one cell of its face, in Ta, C at 1.3 Å, Ta at 2.5 Å"], "other_endings": ["in the same DFT with Ta₂AlC ending in Al, Ta at 2.2 Å, which ranks 1.30 J/m² behind: electron barrier 0.90 eV, hole barrier 0.42 eV, dipole −0.66 eV and work of separation 1.62 J/m², with a bare work function of 4.31 eV for Ta₂AlC and Al–S nearest across (its joined cell's furthest atom, of S, moved 1.82 Å; less sure, for charge in r²SCAN's own bands, a rearranged joined cell and the start of a reaction or of mixing)"], "bonding": "shortest distance across 2.47 Å (Ta–S, the film's atom first); contacts within 1.17 times their covalent radii and 0.7 Å of both atoms' shortest: Ta–S 10.8 per nm² at 2.47–2.65 Å, Ta–Ag 10.8 per nm² at 2.74–3.18 Å, Ta–Sn 4.5 per nm² at 3.03–3.38 Å", "structure": {"cell_A": [[0.0, 8.089, 0.0], [-13.69, 0.0, 0.0], [0.0, 0.0, 51.2]], "symbols": "S S Ag Ag Ba Sn S S S S Ag Ag Ba Sn S S S S Ag Ag Ba Sn S S S S Ag Ag Ba Sn S S S S Ag Ag Ba Sn S S S S Ag Ag Ba Sn S S S S Ag Ag Ba Sn S S S S Ag Ag Ba Sn S S S S Ag Ag Ba Sn S S S S Ag Ag Ba Sn S S S S Ag Ag Ba Sn S S S S Ag Ag Ba Sn S S S S Ag Ag Ba Sn S S S S Ag Ag Ba Sn S S Al Ta C Ta Al Ta C Ta Al Ta C Ta Al Ta C Ta Al Ta C Ta Al Ta C Ta Al Ta C Ta Al Ta C Ta Al Ta C Ta Al Ta C Ta Al Ta C Ta Al Ta C Ta Al Ta C Ta Al Ta C Ta Al Ta C Ta Al Ta C Ta Al Ta C Ta Al Ta C Ta Al Ta C Ta Al Ta C Ta Al Ta C Ta Al Ta C Ta Al Ta C Ta Al Ta C Ta Al Ta C Ta Al Ta C Ta Al Ta C Ta Al Ta C Ta", "substrate_atoms": 112, "positions_from_the_learned_potential_A": [[-2.1, 2.49, 6.67], [-4.74, 5.6, 6.67], [-6.71, 5.5, 8.08], [-6.98, 2.59, 8.08], [-3.42, 8.09, 8.2], [-3.42, 4.05, 7.93], [-4.89, 2.68, 9.33], [-1.95, 5.41, 9.33], [-5.44, 6.71, 10.33], [-1.41, 1.39, 10.33], [-3.45, 1.52, 11.68], [-3.39, 6.56, 11.68], [-6.84, 4.05, 11.65], [-6.85, 0.0, 11.7], [-1.39, 6.71, 13.09], [-5.45, 1.38, 13.09], [-2.03, 2.67, 13.88], [-4.81, 5.42, 13.88], [-6.85, 5.57, 15.27], [-6.85, 2.52, 15.27], [-3.42, 0.0, 15.27], [-3.42, 4.04, 15.27], [-4.81, 2.67, 16.66], [-2.03, 5.42, 16.66], [-5.45, 6.71, 17.46], [-1.39, 1.38, 17.46], [-3.42, 1.52, 18.85], [-3.42, 6.57, 18.85], [-6.85, 4.04, 18.85], [-6.85, 0.0, 18.85], [-1.39, 6.71, 20.24], [-5.45, 1.38, 20.24], [-2.03, 2.67, 21.03], [-4.81, 5.42, 21.03], [-6.85, 5.57, 22.42], [-6.85, 2.52, 22.42], [-3.42, 0.0, 22.42], [-3.42, 4.04, 22.42], [-4.81, 2.67, 23.81], [-2.03, 5.42, 23.81], [-5.45, 6.71, 24.61], [-1.39, 1.38, 24.61], [-3.46, 1.52, 25.96], [-3.38, 6.48, 25.97], [-6.88, 4.04, 26.04], [-6.85, 8.08, 26.0], [-1.31, 6.64, 27.37], [-5.51, 1.43, 27.35], [-2.18, 2.57, 28.25], [-4.77, 5.17, 28.17], [-5.76, 5.82, 30.31], [-7.19, 3.36, 30.3], [-3.45, 7.95, 29.16], [-3.91, 3.51, 29.84], [-6.19, 0.77, 30.84], [-2.25, 5.5, 30.84], [-8.95, 2.49, 6.67], [-11.59, 5.6, 6.67], [-13.55, 5.5, 8.08], [-0.13, 2.59, 8.08], [-10.27, 8.09, 8.2], [-10.27, 4.05, 7.93], [-11.73, 2.68, 9.33], [-8.8, 5.41, 9.33], [-12.28, 6.71, 10.33], [-8.25, 1.39, 10.33], [-10.29, 1.52, 11.68], [-10.24, 6.56, 11.68], [-13.69, 4.05, 11.65], [-0.0, 0.0, 11.7], [-8.24, 6.71, 13.09], [-12.3, 1.38, 13.09], [-8.88, 2.67, 13.88], [-11.66, 5.42, 13.88], [0.0, 5.57, 15.27], [0.0, 2.52, 15.27], [-10.27, 0.0, 15.27], [-10.27, 4.04, 15.27], [-11.66, 2.67, 16.66], [-8.88, 5.42, 16.66], [-12.3, 6.71, 17.46], [-8.24, 1.38, 17.46], [-10.27, 1.52, 18.85], [-10.27, 6.57, 18.85], [0.0, 4.04, 18.85], [0.0, 0.0, 18.85], [-8.24, 6.71, 20.24], [-12.3, 1.38, 20.24], [-8.88, 2.67, 21.03], [-11.66, 5.42, 21.03], [0.0, 5.57, 22.42], [0.0, 2.52, 22.42], [-10.27, 0.0, 22.42], [-10.27, 4.04, 22.42], [-11.66, 2.67, 23.81], [-8.88, 5.42, 23.81], [-12.3, 6.71, 24.61], [-8.24, 1.38, 24.61], [-10.32, 1.54, 25.88], [-10.28, 6.53, 26.0], [-0.0, 4.05, 26.12], [-13.69, 0.01, 26.0], [-8.21, 6.65, 27.33], [-12.31, 1.47, 27.32], [-8.83, 3.09, 28.44], [-11.61, 5.49, 28.5], [-12.81, 6.32, 30.45], [-1.12, 2.28, 30.42], [-10.05, 0.32, 29.14], [-10.27, 4.2, 30.11], [-12.15, 1.88, 30.83], [-8.38, 6.49, 30.87], [-4.94, 7.62, 44.53], [-3.63, 6.47, 42.29], [-5.27, 5.89, 41.02], [-4.94, 7.62, 39.73], [-3.65, 6.45, 37.48], [-4.95, 7.62, 35.23], [-5.27, 5.89, 33.93], [-3.63, 6.47, 32.67], [-2.98, 1.85, 44.53], [-1.68, 0.7, 42.29], [-3.31, 0.11, 41.02], [-2.99, 1.84, 39.73], [-1.69, 0.67, 37.48], [-2.99, 1.87, 35.24], [-3.31, 0.12, 33.96], [-1.69, 0.72, 32.74], [-3.96, 4.74, 44.53], [-2.65, 3.58, 42.29], [-4.29, 3.0, 41.02], [-3.97, 4.73, 39.73], [-2.67, 3.56, 37.48], [-3.97, 4.73, 35.22], [-4.27, 3.02, 33.91], [-2.63, 3.62, 32.58], [-0.05, 1.27, 44.53], [-12.43, 0.12, 42.29], [-0.38, 7.62, 41.02], [-0.05, 1.26, 39.73], [-12.45, 0.09, 37.48], [-0.05, 1.27, 35.24], [-0.37, 7.65, 33.95], [-12.41, 0.13, 32.62], [-1.03, 4.16, 44.53], [-13.41, 3.01, 42.29], [-1.36, 2.42, 41.02], [-1.03, 4.15, 39.73], [-13.43, 2.98, 37.48], [-1.04, 4.16, 35.23], [-1.35, 2.43, 33.94], [-13.37, 3.0, 32.69], [-2.0, 7.05, 44.53], [-0.7, 5.9, 42.29], [-2.33, 5.31, 41.02], [-2.01, 7.04, 39.73], [-0.71, 5.87, 37.48], [-2.01, 7.05, 35.24], [-2.35, 5.32, 33.95], [-0.7, 5.91, 32.7], [-10.8, 0.69, 44.53], [-9.5, 7.63, 42.29], [-11.13, 7.04, 41.02], [-10.81, 0.68, 39.73], [-9.52, 7.61, 37.48], [-10.82, 0.7, 35.24], [-11.14, 7.05, 33.97], [-9.49, 7.62, 32.74], [-11.78, 3.58, 44.53], [-10.48, 2.43, 42.29], [-12.11, 1.84, 41.02], [-11.79, 3.57, 39.73], [-10.49, 2.41, 37.48], [-11.78, 3.57, 35.25], [-12.1, 1.85, 33.95], [-10.48, 2.42, 32.65], [-12.76, 6.47, 44.53], [-11.46, 5.32, 42.29], [-13.09, 4.73, 41.02], [-12.77, 6.46, 39.73], [-11.47, 5.29, 37.48], [-12.77, 6.48, 35.26], [-13.08, 4.74, 33.97], [-11.46, 5.32, 32.75], [-7.87, 0.11, 44.53], [-6.57, 7.05, 42.29], [-8.2, 6.47, 41.02], [-7.88, 0.11, 39.73], [-6.58, 7.03, 37.48], [-7.86, 0.11, 35.25], [-8.2, 6.46, 33.95], [-6.59, 7.08, 32.61], [-8.85, 3.0, 44.53], [-7.54, 1.85, 42.29], [-9.18, 1.27, 41.02], [-8.86, 3.0, 39.73], [-7.56, 1.83, 37.48], [-8.84, 3.0, 35.23], [-9.17, 1.27, 33.97], [-7.53, 1.84, 32.67], [-9.83, 5.89, 44.53], [-8.52, 4.74, 42.29], [-10.16, 4.16, 41.02], [-9.83, 5.89, 39.73], [-8.54, 4.72, 37.48], [-9.82, 5.88, 35.25], [-10.14, 4.15, 33.96], [-8.54, 4.75, 32.63], [-5.91, 2.42, 44.53], [-4.61, 1.27, 42.29], [-6.25, 0.69, 41.02], [-5.92, 2.42, 39.73], [-4.63, 1.25, 37.48], [-5.91, 2.43, 35.23], [-6.23, 0.7, 33.94], [-4.6, 1.28, 32.66], [-6.89, 5.31, 44.53], [-5.59, 4.16, 42.29], [-7.22, 3.58, 41.02], [-6.9, 5.31, 39.73], [-5.6, 4.14, 37.48], [-6.9, 5.31, 35.22], [-7.21, 3.58, 33.93], [-5.58, 4.17, 32.67]], "relaxed_positions_A": [[-2.1, 2.49, 6.67], [-4.74, 5.6, 6.67], [-6.71, 5.5, 8.08], [-6.98, 2.59, 8.08], [-3.42, 8.09, 8.2], [-3.42, 4.05, 7.93], [-4.89, 2.68, 9.33], [-1.95, 5.41, 9.33], [-5.44, 6.71, 10.33], [-1.41, 1.39, 10.33], [-3.45, 1.52, 11.68], [-3.39, 6.56, 11.68], [-6.84, 4.05, 11.65], [-6.85, 0.0, 11.7], [-1.39, 6.71, 13.09], [-5.45, 1.38, 13.09], [-2.03, 2.67, 13.88], [-4.81, 5.42, 13.88], [-6.85, 5.57, 15.27], [-6.85, 2.52, 15.27], [-3.42, 0.0, 15.27], [-3.42, 4.04, 15.27], [-4.81, 2.67, 16.66], [-2.03, 5.42, 16.66], [-5.45, 6.71, 17.46], [-1.39, 1.38, 17.46], [-3.42, 1.52, 18.85], [-3.42, 6.57, 18.85], [-6.85, 4.04, 18.85], [-6.85, 0.0, 18.85], [-1.39, 6.71, 20.24], [-5.45, 1.38, 20.24], [-2.03, 2.67, 21.03], [-4.81, 5.42, 21.03], [-6.85, 5.57, 22.42], [-6.85, 2.52, 22.42], [-3.42, 0.0, 22.42], [-3.42, 4.04, 22.42], [-4.81, 2.67, 23.81], [-2.03, 5.42, 23.81], [-5.45, 6.71, 24.61], [-1.39, 1.38, 24.61], [-3.46, 1.55, 25.93], [-3.37, 6.45, 25.96], [-6.88, 4.04, 26.01], [-6.86, 8.07, 26.0], [-1.3, 6.65, 27.38], [-5.49, 1.44, 27.33], [-2.21, 2.65, 28.22], [-4.78, 5.26, 28.1], [-5.7, 5.88, 30.33], [-7.13, 3.4, 30.31], [-3.44, 8.01, 29.14], [-3.9, 3.66, 29.81], [-6.12, 0.76, 30.86], [-2.23, 5.55, 30.85], [-8.95, 2.49, 6.67], [-11.59, 5.6, 6.67], [-13.55, 5.5, 8.08], [-0.13, 2.59, 8.08], [-10.27, 8.09, 8.2], [-10.27, 4.05, 7.93], [-11.73, 2.68, 9.33], [-8.8, 5.41, 9.33], [-12.28, 6.71, 10.33], [-8.25, 1.39, 10.33], [-10.29, 1.52, 11.68], [-10.24, 6.56, 11.68], [-13.69, 4.05, 11.65], [-0.0, 0.0, 11.7], [-8.24, 6.71, 13.09], [-12.3, 1.38, 13.09], [-8.88, 2.67, 13.88], [-11.66, 5.42, 13.88], [0.0, 5.57, 15.27], [0.0, 2.52, 15.27], [-10.27, 0.0, 15.27], [-10.27, 4.04, 15.27], [-11.66, 2.67, 16.66], [-8.88, 5.42, 16.66], [-12.3, 6.71, 17.46], [-8.24, 1.38, 17.46], [-10.27, 1.52, 18.85], [-10.27, 6.57, 18.85], [0.0, 4.04, 18.85], [0.0, 0.0, 18.85], [-8.24, 6.71, 20.24], [-12.3, 1.38, 20.24], [-8.88, 2.67, 21.03], [-11.66, 5.42, 21.03], [0.0, 5.57, 22.42], [0.0, 2.52, 22.42], [-10.27, 0.0, 22.42], [-10.27, 4.04, 22.42], [-11.66, 2.67, 23.81], [-8.88, 5.42, 23.81], [-12.3, 6.71, 24.61], [-8.24, 1.38, 24.61], [-10.31, 1.57, 25.89], [-10.27, 6.54, 25.95], [0.0, 4.05, 26.11], [-13.68, 0.02, 26.0], [-8.24, 6.63, 27.31], [-12.31, 1.48, 27.32], [-8.76, 2.95, 28.41], [-11.54, 5.35, 28.6], [-12.83, 6.3, 30.46], [-1.13, 2.37, 30.4], [-10.13, 0.21, 29.14], [-10.14, 4.02, 30.12], [-12.19, 1.84, 30.85], [-8.36, 6.49, 30.88], [-4.95, 7.62, 44.53], [-3.65, 6.47, 42.29], [-5.29, 5.88, 41.02], [-4.96, 7.61, 39.73], [-3.67, 6.45, 37.48], [-4.97, 7.61, 35.24], [-5.29, 5.88, 33.94], [-3.64, 6.48, 32.68], [-3.0, 1.84, 44.53], [-1.69, 0.69, 42.29], [-3.33, 0.11, 41.02], [-3.01, 1.84, 39.73], [-1.71, 0.67, 37.48], [-3.01, 1.85, 35.24], [-3.32, 0.11, 33.98], [-1.71, 0.73, 32.74], [-3.98, 4.73, 44.53], [-2.67, 3.58, 42.29], [-4.31, 3.0, 41.02], [-3.98, 4.72, 39.73], [-2.69, 3.56, 37.48], [-3.99, 4.72, 35.23], [-4.29, 3.02, 33.92], [-2.64, 3.61, 32.6], [-0.07, 1.26, 44.53], [-12.45, 0.11, 42.29], [-0.4, 7.62, 41.02], [-0.07, 1.26, 39.73], [-12.47, 0.09, 37.48], [-0.07, 1.26, 35.24], [-0.4, 7.64, 33.96], [-12.44, 0.12, 32.7], [-1.04, 4.15, 44.53], [-13.43, 3.0, 42.29], [-1.37, 2.42, 41.02], [-1.05, 4.15, 39.73], [-13.45, 2.98, 37.48], [-1.06, 4.15, 35.24], [-1.37, 2.43, 33.95], [-13.39, 3.0, 32.7], [-2.02, 7.04, 44.53], [-0.72, 5.89, 42.29], [-2.35, 5.31, 41.02], [-2.03, 7.04, 39.73], [-0.73, 5.87, 37.48], [-2.03, 7.04, 35.25], [-2.37, 5.32, 33.96], [-0.7, 5.91, 32.75], [-10.82, 0.69, 44.53], [-9.52, 7.62, 42.29], [-11.15, 7.04, 41.02], [-10.83, 0.68, 39.73], [-9.53, 7.6, 37.48], [-10.82, 0.69, 35.24], [-11.15, 7.04, 33.98], [-9.5, 7.62, 32.75], [-11.8, 3.58, 44.53], [-10.5, 2.42, 42.29], [-12.13, 1.84, 41.02], [-11.81, 3.57, 39.73], [-10.51, 2.4, 37.48], [-11.79, 3.57, 35.25], [-12.12, 1.86, 33.97], [-10.48, 2.42, 32.67], [-12.78, 6.46, 44.53], [-11.47, 5.31, 42.29], [-13.11, 4.73, 41.02], [-12.78, 6.46, 39.73], [-11.49, 5.29, 37.48], [-12.78, 6.46, 35.26], [-13.1, 4.73, 33.99], [-11.49, 5.33, 32.77], [-7.89, 0.11, 44.53], [-6.58, 7.05, 42.29], [-8.22, 6.46, 41.02], [-7.9, 0.1, 39.73], [-6.6, 7.02, 37.48], [-7.89, 0.11, 35.25], [-8.21, 6.47, 33.97], [-6.58, 7.07, 32.64], [-8.87, 3.0, 44.53], [-7.56, 1.85, 42.29], [-9.2, 1.26, 41.02], [-8.87, 2.99, 39.73], [-7.58, 1.82, 37.48], [-8.87, 2.99, 35.23], [-9.17, 1.27, 33.95], [-7.54, 1.86, 32.67], [-9.84, 5.89, 44.53], [-8.54, 4.74, 42.29], [-10.18, 4.15, 41.02], [-9.85, 5.88, 39.73], [-8.56, 4.71, 37.48], [-9.85, 5.87, 35.25], [-10.16, 4.15, 33.95], [-8.53, 4.75, 32.65], [-5.93, 2.42, 44.53], [-4.63, 1.27, 42.29], [-6.26, 0.68, 41.02], [-5.94, 2.41, 39.73], [-4.64, 1.25, 37.48], [-5.94, 2.43, 35.23], [-6.26, 0.7, 33.96], [-4.6, 1.26, 32.73], [-6.91, 5.31, 44.53], [-5.61, 4.16, 42.29], [-7.24, 3.57, 41.02], [-6.92, 5.3, 39.73], [-5.62, 4.13, 37.48], [-6.92, 5.3, 35.24], [-7.22, 3.59, 33.94], [-5.59, 4.19, 32.7]], "largest_force_eV_per_A": 0.051}, "notes_on_the_results": {"warnings": ["The Fermi level has reached r²SCAN's own valence band, whose carriers hold it back, so the barriers are less sure. The edges are read just behind the relaxed atoms.", "The joined cell has rearranged, moving an atom of S in Ag₂BaSnS₄ by 2.3 Å, and another search could end elsewhere.", "The crystals have begun to react or mix, and the values include that. These atoms have lost at least half of their shortest bonds to their own crystal, and are bonded to the other: 1 S of Ag₂BaSnS₄ (from Ag to Ta) and 1 S of Ag₂BaSnS₄ (from Sn to Ta)."]}, "run_times": ["structure search with the learned potential PET-MAD and D3 (224 atoms): 501 s on 16 vCPUs (AMD EPYC).", "r²SCAN+rVV10 potentials and edges of a bulk crystal in our DFT code (8 atoms): 7 s on 16 vCPUs (AMD EPYC).", "HSE06 band edges of a bulk crystal in our DFT code (8 atoms): 9 s on 16 vCPUs (AMD EPYC).", "r²SCAN+rVV10 relaxation of a slab in our DFT code, 5 runs (112 to 224 atoms): 72 to 1,503 s each on 16 vCPUs (AMD EPYC, Intel Xeon).", "r²SCAN+rVV10 single point of a slab in our DFT code, 5 runs (112 to 224 atoms): 37 to 868 s each on 16 vCPUs (AMD EPYC, Intel Xeon)."]}